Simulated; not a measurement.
{"formula": "Ti3SnO7", "space_group": "P2_1/m", "property": "infrared spectrum", "method": {"name": "r²SCAN, from the harmonic vibrations at Γ and the Born charges", "program": "dft", "known_error": "In our tests of r²SCAN on 200 measured infrared and Raman lines of 41 crystals, half of the frequencies were within 1.6% and nine in ten within 7%, soft ones worst, but no intensity was compared with a measurement."}, "notes": ["By symmetry, the optical modes are 22Ag + 11Bg, seen in Raman spectra alone; and 10Au + 20Bu, seen in infrared spectra alone.", "Only a few kinds of bond are examined in naming a mode's motion, so it may also stretch others.", "The lines are at their harmonic, transverse frequencies, and a negative one is imaginary. Stability away from Γ wasn't calculated. Intensities are areas, averaged over directions and for a mole of the formula as it's written. A relative one has the largest as 100, and is null where symmetry forbids the line. Brackets give the direction of the field that is absorbed. Only the main shares of the kinetic energy are given.", "The values leave out spin–orbit coupling.", "The remaining notes are on the crystal's structure and ground state.", "The gap in r²SCAN is typically 20 to 30% too narrow, by our tests."], "caution": "Some of these results are doubtful; see the notes after them.", "values": {"infrared_active_lines": 30, "strongest_line_cm-1": null, "as_calculated_for_the_unstable_structure": {"strongest_line_cm-1": 289, "its_intensity_km_per_mol": 2694, "total_intensity_km_per_mol": 22145, "highest_polar_longitudinal_frequency_cm-1": 926, "lines": [{"frequency_cm-1": -79, "symmetry": "Au (∥ b)", "relative_intensity": 29, "raman_active": false, "kinetic_energy": "Sn 59%, O 34%"}, {"frequency_cm-1": -62, "symmetry": "Bg", "relative_intensity": null, "raman_active": true, "kinetic_energy": "Sn 89%"}, {"frequency_cm-1": 57, "symmetry": "Ag", "relative_intensity": null, "raman_active": true, "kinetic_energy": "Sn 94%"}, {"frequency_cm-1": 70, "symmetry": "Bu (⊥ b)", "relative_intensity": 18, "raman_active": false, "kinetic_energy": "Sn 61%, O 22%, Ti 17%"}, {"frequency_cm-1": 97, "symmetry": "Au (∥ b)", "relative_intensity": 0, "raman_active": false, "kinetic_energy": "Ti 71%, O 27%"}, {"frequency_cm-1": 99, "symmetry": "Bu (⊥ b)", "relative_intensity": 0, "raman_active": false, "kinetic_energy": "Sn 50%, Ti 34%, O 16%"}, {"frequency_cm-1": 124, "symmetry": "Bg", "relative_intensity": null, "raman_active": true, "kinetic_energy": "Ti 85%"}, {"frequency_cm-1": 130, "symmetry": "Ag", "relative_intensity": null, "raman_active": true, "kinetic_energy": "Ti 68%, O 21%"}, {"frequency_cm-1": 142, "symmetry": "Au (∥ b)", "relative_intensity": 17, "raman_active": false, "kinetic_energy": "Ti 51%, O 44%"}, {"frequency_cm-1": 146, "symmetry": "Bg", "relative_intensity": null, "raman_active": true, "kinetic_energy": "Ti 95%"}, {"frequency_cm-1": 148, "symmetry": "Ag", "relative_intensity": null, "raman_active": true, "kinetic_energy": "Sn 68%, Ti 24%"}, {"frequency_cm-1": 149, "symmetry": "Bu (⊥ b)", "relative_intensity": 23, "raman_active": false, "kinetic_energy": "O 62%, Ti 29%"}, {"frequency_cm-1": 176, "symmetry": "Au (∥ b)", "relative_intensity": 47, "raman_active": false, "kinetic_energy": "Ti 79%, O 19%"}, {"frequency_cm-1": 180, "symmetry": "Ag", "relative_intensity": null, "raman_active": true, "kinetic_energy": "O 78%, Ti 21%"}, {"frequency_cm-1": 191, "symmetry": "Bg", "relative_intensity": null, "raman_active": true, "kinetic_energy": "Ti 76%, O 24%"}, {"frequency_cm-1": 195, "symmetry": "Ag", "relative_intensity": null, "raman_active": true, "kinetic_energy": "Ti 68%, O 23%"}, {"frequency_cm-1": 211, "symmetry": "Bu (⊥ b)", "relative_intensity": 46, "raman_active": false, "kinetic_energy": "O 53%, Ti 47%"}, {"frequency_cm-1": 212, "symmetry": "Ag", "relative_intensity": null, "raman_active": true, "kinetic_energy": "O 74%, Ti 26%"}, {"frequency_cm-1": 212, "symmetry": "Bg", "relative_intensity": null, "raman_active": true, "kinetic_energy": "O 81%"}, {"frequency_cm-1": 235, "symmetry": "Bu (⊥ b)", "relative_intensity": 52, "raman_active": false, "kinetic_energy": "O 66%, Ti 34%", "motion": "stretches Ti–O"}, {"frequency_cm-1": 243, "symmetry": "Bg", "relative_intensity": null, "raman_active": true, "kinetic_energy": "O 81%, Ti 19%"}, {"frequency_cm-1": 252, "symmetry": "Au (∥ b)", "relative_intensity": 45, "raman_active": false, "kinetic_energy": "O 69%, Ti 31%"}, {"frequency_cm-1": 254, "symmetry": "Ag", "relative_intensity": null, "raman_active": true, "kinetic_energy": "Ti 66%, O 30%"}, {"frequency_cm-1": 263, "symmetry": "Bu (⊥ b)", "relative_intensity": 40, "raman_active": false, "kinetic_energy": "Ti 52%, O 46%"}, {"frequency_cm-1": 264, "symmetry": "Au (∥ b)", "relative_intensity": 19, "raman_active": false, "kinetic_energy": "O 95%"}, {"frequency_cm-1": 277, "symmetry": "Bg", "relative_intensity": null, "raman_active": true, "kinetic_energy": "O 96%"}, {"frequency_cm-1": 289, "symmetry": "Ag", "relative_intensity": null, "raman_active": true, "kinetic_energy": "O 76%, Ti 22%"}, {"frequency_cm-1": 289, "symmetry": "Bu (⊥ b)", "relative_intensity": 100, "raman_active": false, "kinetic_energy": "O 71%, Ti 29%", "motion": "stretches Ti–O"}, {"frequency_cm-1": 296, "symmetry": "Bu (⊥ b)", "relative_intensity": 3, "raman_active": false, "kinetic_energy": "O 70%, Ti 29%"}, {"frequency_cm-1": 301, "symmetry": "Au (∥ b)", "relative_intensity": 7, "raman_active": false, "kinetic_energy": "O 96%"}, {"frequency_cm-1": 307, "symmetry": "Bu (⊥ b)", "relative_intensity": 10, "raman_active": false, "kinetic_energy": "O 78%, Ti 21%"}, {"frequency_cm-1": 311, "symmetry": "Bg", "relative_intensity": null, "raman_active": true, "kinetic_energy": "O 99%"}, {"frequency_cm-1": 313, "symmetry": "Ag", "relative_intensity": null, "raman_active": true, "kinetic_energy": "O 82%"}, {"frequency_cm-1": 323, "symmetry": "Ag", "relative_intensity": null, "raman_active": true, "kinetic_energy": "O 71%, Ti 26%"}, {"frequency_cm-1": 337, "symmetry": "Ag", "relative_intensity": null, "raman_active": true, "kinetic_energy": "O 76%, Ti 23%"}, {"frequency_cm-1": 341, "symmetry": "Bu (⊥ b)", "relative_intensity": 30, "raman_active": false, "kinetic_energy": "O 58%, Ti 37%"}, {"frequency_cm-1": 363, "symmetry": "Ag", "relative_intensity": null, "raman_active": true, "kinetic_energy": "O 68%, Ti 32%"}, {"frequency_cm-1": 382, "symmetry": "Bu (⊥ b)", "relative_intensity": 15, "raman_active": false, "kinetic_energy": "O 87%"}, {"frequency_cm-1": 385, "symmetry": "Bu (⊥ b)", "relative_intensity": 53, "raman_active": false, "kinetic_energy": "O 75%, Ti 23%", "motion": "stretches Ti–O"}, {"frequency_cm-1": 392, "symmetry": "Ag", "relative_intensity": null, "raman_active": true, "kinetic_energy": "Ti 62%, O 36%", "motion": "stretches Ti–O"}, {"frequency_cm-1": 403, "symmetry": "Au (∥ b)", "relative_intensity": 46, "raman_active": false, "kinetic_energy": "O 91%", "motion": "stretches Ti–O"}, {"frequency_cm-1": 415, "symmetry": "Bu (⊥ b)", "relative_intensity": 14, "raman_active": false, "kinetic_energy": "Ti 67%, O 32%", "motion": "stretches Ti–O"}, {"frequency_cm-1": 417, "symmetry": "Ag", "relative_intensity": null, "raman_active": true, "kinetic_energy": "O 64%, Ti 34%", "motion": "stretches Ti–O"}, {"frequency_cm-1": 419, "symmetry": "Au (∥ b)", "relative_intensity": 87, "raman_active": false, "kinetic_energy": "O 97%", "motion": "stretches Ti–O"}, {"frequency_cm-1": 438, "symmetry": "Bg", "relative_intensity": null, "raman_active": true, "kinetic_energy": "O 94%", "motion": "stretches Ti–O"}, {"frequency_cm-1": 442, "symmetry": "Ag", "relative_intensity": null, "raman_active": true, "kinetic_energy": "O 93%", "motion": "stretches Ti–O"}, {"frequency_cm-1": 448, "symmetry": "Ag", "relative_intensity": null, "raman_active": true, "kinetic_energy": "O 99%", "motion": "stretches Ti–O"}, {"frequency_cm-1": 459, "symmetry": "Bu (⊥ b)", "relative_intensity": 22, "raman_active": false, "kinetic_energy": "O 88%", "motion": "stretches Ti–O"}, {"frequency_cm-1": 474, "symmetry": "Ag", "relative_intensity": null, "raman_active": true, "kinetic_energy": "O 86%"}, {"frequency_cm-1": 484, "symmetry": "Bu (⊥ b)", "relative_intensity": 12, "raman_active": false, "kinetic_energy": "O 92%"}, {"frequency_cm-1": 495, "symmetry": "Bu (⊥ b)", "relative_intensity": 0, "raman_active": false, "kinetic_energy": "O 86%"}, {"frequency_cm-1": 512, "symmetry": "Ag", "relative_intensity": null, "raman_active": true, "kinetic_energy": "O 70%, Ti 30%"}, {"frequency_cm-1": 546, "symmetry": "Ag", "relative_intensity": null, "raman_active": true, "kinetic_energy": "O 88%", "motion": "stretches Ti–O"}, {"frequency_cm-1": 572, "symmetry": "Au (∥ b)", "relative_intensity": 0, "raman_active": false, "kinetic_energy": "O 99%", "motion": "stretches Ti–O"}, {"frequency_cm-1": 597, "symmetry": "Bg", "relative_intensity": null, "raman_active": true, "kinetic_energy": "O 100%", "motion": "stretches Ti–O"}, {"frequency_cm-1": 604, "symmetry": "Bu (⊥ b)", "relative_intensity": 18, "raman_active": false, "kinetic_energy": "O 82%, Ti 17%", "motion": "stretches Ti–O"}, {"frequency_cm-1": 624, "symmetry": "Bu (⊥ b)", "relative_intensity": 3, "raman_active": false, "kinetic_energy": "O 74%, Ti 25%", "motion": "stretches Ti–O"}, {"frequency_cm-1": 629, "symmetry": "Ag", "relative_intensity": null, "raman_active": true, "kinetic_energy": "O 87%", "motion": "stretches Ti–O"}, {"frequency_cm-1": 631, "symmetry": "Bg", "relative_intensity": null, "raman_active": true, "kinetic_energy": "O 99%", "motion": "stretches Ti–O"}, {"frequency_cm-1": 673, "symmetry": "Bu (⊥ b)", "relative_intensity": 22, "raman_active": false, "kinetic_energy": "O 88%", "motion": "stretches Ti–O"}, {"frequency_cm-1": 756, "symmetry": "Ag", "relative_intensity": null, "raman_active": true, "kinetic_energy": "O 82%, Ti 18%", "motion": "stretches Ti–O"}, {"frequency_cm-1": 832, "symmetry": "Ag", "relative_intensity": null, "raman_active": true, "kinetic_energy": "O 87%", "motion": "stretches Ti–O"}, {"frequency_cm-1": 839, "symmetry": "Bu (⊥ b)", "relative_intensity": 43, "raman_active": false, "kinetic_energy": "O 92%", "motion": "stretches Ti–O"}]}}, "structure": {"cell": {"a": 6.561, "b": 3.779, "c": 10.748, "beta": 97.94}, "sites": [["Ti", "2e", 0.0485, 0.25, 0.3951], ["Ti", "2e", 0.1942, 0.25, 0.0649], ["Ti", "2e", 0.7497, 0.25, 0.156], ["Sn", "2e", 0.5007, 0.25, 0.6385], ["O", "2e", 0.0688, 0.25, 0.2169], ["O", "2e", 0.2397, 0.25, 0.8818], ["O", "2e", 0.3422, 0.25, 0.4505], ["O", "2e", 0.458, 0.25, 0.1235], ["O", "2e", 0.7484, 0.25, 0.3271], ["O", "2e", 0.8567, 0.25, 0.9806], ["O", "2e", 0.9684, 0.25, 0.5727]], "relaxed_in": "r²SCAN", "starting_structure": "a guess, made by putting other elements into another crystal's structure, and relaxing or resizing it with learned potentials"}, "ground_state": {"method": "r²SCAN", "program": "dft", "energy_above_hull_meV_per_atom": 36, "magnetic_order": "none"}, "notes_on_the_results": {"notes": ["The second strongest line, at 419 cm⁻¹, is 87% as strong as the strongest, so a small error could make them change places. No line or strength counts as a value, since the structure is unstable.", "The Born charges, as means over directions and each element's atoms, are 6.02 for Ti, 3.48 for Sn and −3.08 for O. A line's dipole needn't follow from the mean Born charges, since their principal values run from 2.76 to 4.05 for Sn and from −6.14 to −1.12 for O.", "An imaginary frequency means that in r²SCAN the crystal would distort along that vibration. Moving the atoms along the vibration at 79i cm⁻¹ would lower the space group to P2_1."]}, "run_times": {"this_property": ["r²SCAN DFPT Γ-point phonons, permittivity and Born charges with their ground state (22 atoms, 60 k-points, further k-points of its own for the field's response): 73 s on 16 vCPUs (AMD EPYC)."]}}